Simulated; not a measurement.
{"reaction": "ScCp2Cl + SiF2 → Sc(SiClF2)Cp2", "what": "Insertion in the gas: SiF2 inserts into the Sc–Cl bond.", "abbreviations": {"Cp": "cyclopentadienyl, C5H5"}, "about": "One reaction of two uncharged molecules in the gas. The first is a precursor for atomic layer or chemical vapour deposition, a fragment of one or the product of its earlier exchanges, and the other a co-reactant, etchant, by-product or radical that it may meet. Such reactions run where doses overlap, and are only analogues of those on a surface. The reaction was listed by rule, so the same pair may react faster in another way, and its molecules may never have been made. Each is taken as a monomer, though some, such as BH3 and many of Al's, dimerise. Formulas show which atoms are joined, and no multiple bonds.", "method": {"program": "PySCF 2.15.1, in Gaussian basis sets with density fitting. Elements beyond Kr have scalar-relativistic core potentials, and lighter ones no relativity.", "search": "The learned potential OrbMol-v2 searched each molecule's shapes, conformers and spins. It sought the path from random guesses with the bonds half made, and by drawing the free molecules together, and followed each saddle down on both sides. Isomers of one complex are taken to interconvert freely.", "structures": "The lowest few forms of each molecule and the lowest path's saddles were relaxed in ωB97X-D3(BJ), in def2-TZVP with def2-SVP on C and H. So were that path's intermediates, and the reactants' complex and the deepest one where the potential binds them by over 34 kJ/mol, in one whole spin. That functional also gave the harmonic vibrations (by finite differences), the dipoles, the Mayer bond orders and the Hirshfeld charges, whose free atoms are spherical, spin-restricted Hartree–Fock ones.", "energies": "Single points on those structures in def2-TZVPD, with no counterpoise correction. ωB97M-V is the main method, and each molecule has the spin that is lowest in it. Open shells are unrestricted, and so is a singlet saddle, pair's complex or molecule with a partly filled d shell, where ωB97X-D3(BJ) finds that lower. Those states were tested for stability only in that functional, from which the others start. The d⁰ molecules of Cr, Ru and Os were tested too, unless a doubt says otherwise, but are taken as open shells only where all four functionals prefer that by 8 kJ/mol or more, since exact exchange favours it. Other singlet molecules are restricted and untested. r²SCAN has no exact exchange, and usually puts barriers too low. Spin–orbit coupling is left out, but for the levels of free O, OH and halogen atoms, which are from separate first-order PBE0 runs in our DFT code.", "thermal_terms": "Ideal gases at 1 bar, of rigid rotors with unscaled harmonic vibrations, each in one conformer. The entropy of modes under about 100 cm⁻¹ is damped by Grimme's formula. All the methods share these terms.", "rates": "Transition-state theory from the free reactants over each saddle, with Eckart's tunnelling. That is in series with their meeting, as hard spheres 5 Å across, and with the products' parting, by detailed balance with such a meeting (or for a single product, with its falling apart at kT/h). They're forward rates, in the limit of high pressure, with any complex in a steady state. An error of 10 kJ/mol changes one eightfold at 300 °C. The shared entropies' error can be tenfold too, and isn't in the spread."}, "known_errors": ["Against measurements on small molecules, ωB97M-V missed three of our five marks. Its reaction enthalpies are off by 7 kJ/mol on average (8%) in 27 cases with no transition metal, which passed, and by 20 (24%) in 14 with one, which missed. Its 16 rates of abstraction are off threefold on average, which passed. Its 12 other rates are off twentyfold, and their changes between like cases by 106%, which missed. The worst are its only two of transition metals: Ti(NMe2)4 with NH3 is ten million times too slow, for no known reason, and Fe(CO)4 with H2, which changes spin, 20,000 times too fast. Its 20 activation energies are off by 7 kJ/mol (42%), which missed. In that order CCSD(T), which lacks that Ti case, is off by 6%, 16%, elevenfold, eightfold and 21%. Four more cases have no calculated rate. Nearly all the rates are of silanes and germanes, and none is of Mo, W, Ru, Rh or Ir, nor of an exchange between centres, a silylation, an addition to an oxo or a transfer of O.", "In 47 random cases with a rate, most of them small, a separate search from other random starts gave one over ten times higher in 1 (2%), by 300,000 times, and over ten times lower in 2.", "DFT refines only the potential's lowest saddle for a stage, unless that fails. "], "molecules": {"ScCp2Cl": {"spin": "singlet", "reacting_bonds": ["Sc–Cl 2.37 Å, order 1.00"], "charges_e": ["Sc +0.44"], "dipole_D": 3.62, "symmetry_number": 1}, "SiF2": {"spin": "singlet", "dipole_D": 1.09, "symmetry_number": 2}, "Sc(SiClF2)Cp2": {"spin": "singlet", "reacting_bonds": ["Sc–Si 2.62 Å, order 0.77", "Si–Cl 2.25 Å, order 0.71"], "charges_e": ["Sc +0.31", "Si +0.29"], "dipole_D": 4.08, "symmetry_number": 1}}, "the_parted_bond_in_the_product": "Sc–Cl 2.64 Å, order 0.48", "of_which_zero_point_kJ_mol": 6.9, "reaction_entropy_at_298_K_J_mol_K": -179.9, "paths": [{"whole_spin": "singlet", "tries": 88, "path": "The lowest found. A lower one may exist.", "stages": [{"no_barrier": "On the potential the free reactants can fall together into the product with no barrier. ωB97X-D3(BJ) single points at 23 places on that approach, from +4 to -123 kJ/mol over those molecules in their lowest spins, show none over 4 kJ/mol, though one between two of them wouldn't show, and that functional and basis tend to bind more than ωB97M-V does."}], "lowest_complexes_found": [{"what": "the reactants' complex", "enthalpy_over_the_free_reactants_at_298_K_kJ_mol": {"ωB97M-V": -99.6, "PW6B95-D3(BJ)": -105.5, "PBE0-D3(BJ)": -102.0, "r²SCAN-D4": -106.3, "range": "6.7 kJ/mol, 6% of their mean size", "signs": "agree"}, "entropy_at_298_K_J_mol_K": -186.3, "parting": ["Sc–Cl 2.56 Å, order 0.56"], "forming": ["Sc–Si 3.30 Å, order 0.06", "Si–Cl 2.37 Å, order 0.62"], "other_bonds_between_the_two": ["Sc–F 2.17 Å, order 0.28"], "charge_on_the_first_reactants_atoms_e": 0.13}]}], "rates": {"no_saddle": "The methods enter only by the reaction's free energy, so their agreement says nothing of the rate's error.", "°C": [100, 200, 300, 400], "log10_rate_constant_cm3_per_molecule_and_s": {"ωB97M-V": [-9.5, -9.5, -9.4, -9.5], "PW6B95-D3(BJ)": [-9.5, -9.5, -9.4, -9.4], "PBE0-D3(BJ)": [-9.5, -9.5, -9.4, -9.4], "r²SCAN-D4": [-9.5, -9.5, -9.4, -9.4], "range": [0.0, 0.0, 0.0, 0.1]}, "ωB97M-V_log10_chance_per_collision": [0.0, 0.0, 0.0, -0.1], "ωB97M-V_limited_at_300_°C_by": "the reactants' meeting, so this is only a ceiling, and the need to line up can make the real rate far lower"}, "doubts": ["A single product has to lose its energy in collisions, so at a reactor's low pressure the rate can be far lower, or the product may fall apart in another way."], "notes_on_the_results": {"doubts": ["In the product the parted bond is only 0.27 Å longer than it was, so some of it remains, as a bridge or as in a σ complex."]}, "run_times": ["search over shapes, conformers and spins, with the learned potential OrbMol-v2, 2 runs (3 to 22 atoms): 10 to 123 s each on 4 vCPUs (AMD EPYC).", "ωB97X-D3(BJ) relaxations and vibrations, and single points in four functionals, in PySCF (22 atoms): 3,565 s on 8 vCPUs (AMD EPYC).", "ωB97X-D3(BJ) relaxations and vibrations, and single points in four functionals, in PySCF (3 atoms): 40 s on 4 vCPUs (AMD EPYC).", "search over shapes, conformers and spins, with the learned potential OrbMol-v2 (25 atoms): 189 s on 16 vCPUs (AMD EPYC).", "ωB97X-D3(BJ) relaxations and vibrations, and single points in four functionals, in PySCF, 2 runs (25 atoms): 3,883 to 5,336 s each on 16 vCPUs (AMD EPYC, Intel Xeon).", "search for a reaction's path, with the learned potential OrbMol-v2 (25 atoms): 1,138 s on 16 vCPUs (AMD EPYC).", "ωB97X-D3(BJ) single points along a path, in PySCF (25 atoms): 633 s on 16 vCPUs (AMD EPYC).", "ωB97X-D3(BJ) relaxation of a complex, its vibrations, and single points in four functionals, in PySCF (25 atoms): 3,658 s on 16 vCPUs (AMD EPYC)."]}